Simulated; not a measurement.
{"material": "P4/mmm NbIr(101) on R-3c Fe₂O₃(0001)", "family": "metals on semiconductors and insulators", "design": {"substrate": "Fe2O3", "film": "NbIr", "fit": 1}, "method": "One abrupt interface between two stoichiometric slabs in vacuum, at 0 K, with the film strained to the substrate. Indices are on the axes of each space group's standard setting. Each crystal was relaxed beforehand in r²SCAN+rVV10 in VASP. The learned potential PET-MAD ranked its faces and endings, and with D3 chose the arrangement, and but for magnetic metals and some other magnets set the film's thinning and inner displacements and each slab's far face, which DFT holds as they are. r²SCAN+rVV10 in our DFT code (PAW, 480 eV, dipole correction) relaxed up to 6 Å on each side of the interface, and the same atoms of each slab alone, for up to three pairs of endings. The values are those of the pair with the highest work of separation less the cost of its two cuts, which is the potential's less what the bare slabs gain in DFT. Band edges are those of the unstrained bulk crystals in HSE06, plus any spin–orbit shift from r²SCAN in VASP, lined up by the atoms' potentials in each slab's middle, and followed to the interface along any field there.", "check_against_measurements": {"summary": "The barriers were compared with published measurements on 249 pairs, whatever face was measured and with a pair's two barriers related by its measured gap, and were 0.45 eV off for electrons and 0.53 for holes (root mean square), with the largest misses on wide gaps. Their differences between two substrates under one metal beat predicting none, though for electrons only narrowly without the gaps of over 5 eV, but those between two metals on one substrate didn't: they were 0.44 eV off against 0.38, though 70% of those measured at 0.2 eV or more had the right sign. The works were compared with those of 62 pairs, mostly from liquid drops on ceramics or glass and then raised by 28% (the median by which the solid metals' calculated surface energies exceed their liquids' measured surface tensions), and were 0.76 J/m² too high on average, most of all on nitrides, SiC and diamond, and their differences were worse than predicting none (1.04 against 0.54 J/m²). The dipole is unchecked. Where two metals' barriers were calculated to differ by 0.65 eV or more, the measured difference was typically a third of that, so a ranking of metals is the calculation's, and may not hold in real contacts. The 25 electron barriers that were calculated at 0.6 eV or less, with 1.5 eV or more for holes, were 0.5 eV too low on average. About a fifth of the library was added after this comparison: most of its magnets, ordered alloys and semimetals, every crystal of over 24 atoms, and those with Pr, Nd or a noble gas. Eleven electron barriers with those metals, seven of them Cr's, were then 0.77 eV off, or 0.43 without Cr on BN, which was 2.2 eV too low. Three more were stopped unfinished.", "properties": {"electron barrier": {"bar": "missed, with an error in a change of substrate of 0.63 eV, against a bar of 0.40 and 1.31 for predicting no change", "least_change_taken_as_resolved": "0.65 eV"}, "hole barrier": {"bar": "missed, with an error in a change of substrate of 0.80 eV, against a bar of 0.40 and 1.71 for predicting no change", "least_change_taken_as_resolved": "0.8 eV"}}, "failed": {"a barrier's change between two metals on one substrate": "an error of 0.44 eV, against a bar of 0.40 and 0.38 for predicting no change", "work of separation": "an error in a change of 1.04 J/m², against a bar of 0.45 and 0.54 for predicting no change"}}, "known_limit": "Against measurements of liquid metals on crystals with a gap, this method's works of separation did worse than predicting no change. They are those of ideal, clean faces, and can be many times the measured ones, above all on diamond, SiC and nitrides. Our DFT code often warns that a k-mesh, which is shifted off Γ, lacks the crystal's symmetry. For 107 bulk crystals with that warning, the HSE06 gaps were within 0.1 eV of VASP's. Its effect on the slabs is untested.", "warnings": ["HSE06 can miss a magnet's gap by over 1 eV. It makes those of iron(III)'s and chromium(III)'s oxides too wide, and those of manganese(II)'s compounds too narrow.", "Nothing tests how far the two crystals would react in time, or whether this interface could be grown. Other faces, endings or oxygen contents can give very different values."], "caution": "Some of these results are doubtful; see the notes after them.", "substrate": {"formula": "Fe2O3", "space_group": "R-3c", "lattice_lengths_A": [4.993, 4.993, 13.698], "face": "(0001)", "cells_in_the_ending": 1, "outer_planes_before_relaxing": "Fe, O₃ at 0.8 Å, Fe at 1.7 Å, Fe at 2.3 Å", "on_the_relaxed_bare_face": "each element's outermost atom lies at a depth of 0.0 Å for Fe and 0.3 Å for O", "space_group_note": "The group is that without the spins. The cell was relaxed in a magnetic order of lower symmetry.", "hse06_gap_eV": 3.44, "r2scan_rvv10_gap_without_spin_orbit_coupling_eV": 1.54, "spin_orbit_coupling_included": false, "bare_ionisation_energy_eV": 5.98, "bare_electron_affinity_eV": 2.53}, "film": {"formula": "NbIr", "space_group": "P4/mmm", "lattice_lengths_A": [2.853, 2.853, 3.857], "face": "(101)", "cells_in_the_ending": 1, "outer_planes_before_relaxing": "NbIr, NbIr at 2.3 Å", "on_the_relaxed_bare_face": "each element's outermost atom lies at a depth of 0.0 Å for Nb and 0.2 Å for Ir", "note": "The lattice lengths are the unstrained crystal's, and the bare levels the strained film's.", "bare_work_function_eV": 4.41}, "fit": "3 cells of NbIr(101) on 2 of Fe₂O₃(0001), with [10-1] along [1-210], in 43.2 Å² and 136 atoms; the film is strained by +4.1% and +1.0% in the plane and −2.4% along its normal", "values": {"electron_barrier_eV": 0.94, "hole_barrier_eV": 2.51, "work_of_separation_J_per_m2": 3.05, "shortest_distance_across_A": 2.07, "interface_dipole_eV": 0.94}, "standard_errors": {}, "definitions": {"electron_barrier_eV": "The substrate's conduction edge less the Fermi level.", "hole_barrier_eV": "The Fermi level less the substrate's valence edge.", "work_of_separation_J_per_m2": "The energy to part the interface into two relaxed slabs, with the film still strained.", "shortest_distance_across_A": "The shortest distance between an atom of the substrate and one of the film.", "interface_dipole_eV": "How far joining raises the film's levels against the substrate's, from where a common vacuum level puts them."}, "search": ["the learned potential PET-MAD, with D3's dispersion, relaxed 32 placings, and has a work of separation of 2.56 J/m² for this one", "Fe₂O₃ ends, before relaxing and in one cell of its face, in Fe, O₃ at 0.8 Å, Fe at 1.7 Å, Fe at 2.3 Å", "NbIr ends, before relaxing and in one cell of its face, in NbIr, NbIr at 2.3 Å", "NbIr's (101) is (111) on the fcc-like axes that are often used for it", "the potential has no spin, and was given Ga in place of Fe"], "other_endings": [], "bonding": "shortest distance across 2.07 Å (Nb–O, the film's atom first); contacts within 1.17 times their covalent radii and 0.7 Å of both atoms' shortest: Nb–O 6.9 per nm² at 2.07 Å, Ir–O 6.9 per nm² at 2.25–2.31 Å, Ir–Fe 6.9 per nm² at 2.58–2.59 Å, Nb–Fe 6.9 per nm² at 2.59–2.60 Å", "magnetism": ["bulk Fe₂O₃ is antiferromagnetic, with 3.9 µB on Fe, which came lowest from 10 collinear starts in VASP's r²SCAN before it was relaxed, by 102 meV for each magnetic atom; longer and non-collinear orders weren't tried, and the real crystal's may differ", "in our DFT code's spheres, which differ from VASP's, its magnetic atoms nearest the interface have 2.7 to 3.0 µB on Fe, against 3.3 µB on Fe at the bare face; inside the slab they have 3.7 µB on Fe", "Fe₂O₃'s cells are counted as magnetic ones, and its slab's moments needn't cancel", "with spins started as in the bulk, the joined cell has −2.3 µB, and its parts 0.0"], "moments_of_the_structures_atoms_bohr_magnetons": [3.32, -0.02, -0.02, -0.02, -3.63, -3.76, 0.04, 0.04, 0.04, 3.68, 3.69, -0.0, -0.0, -0.0, -3.68, -3.69, 0.01, 0.01, 0.01, 3.69, 3.69, -0.01, -0.01, -0.01, -3.69, -3.69, 0.01, 0.01, 0.01, 3.69, 3.69, -0.01, -0.01, -0.01, -3.69, -3.69, 0.01, 0.01, 0.01, 3.67, 3.67, 0.02, 0.0, 0.0, -3.67, -3.59, -0.07, -0.06, -0.05, 3.05, 3.32, -0.02, -0.02, -0.02, -3.63, -3.76, 0.04, 0.04, 0.04, 3.68, 3.69, -0.0, -0.0, -0.0, -3.68, -3.69, 0.01, 0.01, 0.01, 3.69, 3.69, -0.01, -0.01, -0.01, -3.69, -3.69, 0.01, 0.01, 0.01, 3.69, 3.69, -0.01, -0.01, -0.01, -3.69, -3.69, 0.01, 0.01, 0.01, 3.68, 3.67, 0.0, 0.02, 0.02, -3.69, -3.61, -0.06, -0.07, -0.09, 2.73, -0.02, -0.0, -0.01, 0.0, -0.04, -0.01, 0.02, 0.0, 0.02, -0.03, -0.06, 0.1, -0.01, -0.0, -0.02, -0.0, -0.04, -0.0, 0.04, -0.01, -0.02, -0.01, -0.09, 0.05, -0.01, -0.0, -0.02, 0.0, -0.05, -0.01, 0.04, 0.0, -0.01, -0.03, -0.09, 0.1], "structure": {"cell_A": [[4.993, 0.0, 0.0], [0.0, 8.647, 0.0], [0.0, 0.0, 48.0]], "symbols": "Fe O O O Fe Fe O O O Fe Fe O O O Fe Fe O O O Fe Fe O O O Fe Fe O O O Fe Fe O O O Fe Fe O O O Fe Fe O O O Fe Fe O O O Fe Fe O O O Fe Fe O O O Fe Fe O O O Fe Fe O O O Fe Fe O O O Fe Fe O O O Fe Fe O O O Fe Fe O O O Fe Fe O O O Fe Fe O O O Fe Nb Ir Nb Ir Nb Ir Nb Ir Nb Ir Nb Ir Nb Ir Nb Ir Nb Ir Nb Ir Nb Ir Nb Ir Nb Ir Nb Ir Nb Ir Nb Ir Nb Ir Nb Ir", "substrate_atoms": 100, "positions_from_the_learned_potential_A": [[0.0, 0.0, 6.89], [3.33, 2.76, 7.02], [0.94, 1.5, 7.02], [3.22, 0.06, 7.02], [0.0, 2.88, 7.9], [2.5, 1.44, 8.26], [4.22, 1.54, 9.25], [1.54, 2.88, 9.25], [4.22, 4.22, 9.25], [2.5, 4.32, 10.12], [4.99, 2.88, 10.66], [0.77, 1.33, 11.5], [3.46, 0.0, 11.5], [3.26, 3.0, 11.5], [2.5, 1.44, 12.33], [0.0, 0.0, 12.94], [1.73, 0.11, 13.78], [4.03, 1.44, 13.78], [1.73, 2.77, 13.78], [4.99, 2.88, 14.62], [2.5, 1.44, 15.23], [0.77, 4.21, 16.06], [3.46, 2.88, 16.06], [0.77, 1.55, 16.06], [2.5, 4.32, 16.9], [0.0, 2.88, 17.51], [1.73, 3.0, 18.35], [1.53, 0.0, 18.35], [4.23, 1.33, 18.35], [2.5, 1.44, 19.18], [0.0, 0.0, 19.79], [3.26, 2.77, 20.63], [0.96, 1.44, 20.63], [3.26, 0.11, 20.63], [4.99, 2.88, 21.46], [2.5, 1.44, 22.08], [4.23, 1.55, 22.91], [1.53, 2.88, 22.91], [4.23, 4.21, 22.91], [2.5, 4.33, 23.71], [4.98, 2.89, 24.3], [0.82, 1.36, 25.19], [3.47, 0.01, 25.11], [3.23, 3.0, 25.17], [2.54, 1.43, 26.05], [0.06, 0.02, 26.44], [1.65, 0.13, 27.54], [4.02, 1.37, 27.28], [1.71, 2.88, 27.59], [4.81, 2.89, 27.91], [2.5, 4.32, 6.89], [0.83, 7.08, 7.02], [3.44, 5.82, 7.02], [0.73, 4.39, 7.02], [2.5, 7.21, 7.9], [4.99, 5.76, 8.26], [1.72, 5.87, 9.25], [4.04, 7.2, 9.25], [1.73, 8.54, 9.25], [4.99, 8.65, 10.12], [2.5, 7.21, 10.66], [3.26, 5.65, 11.5], [0.96, 4.32, 11.5], [0.77, 7.32, 11.5], [4.99, 5.76, 12.33], [2.5, 4.32, 12.94], [4.23, 4.44, 13.78], [1.53, 5.76, 13.78], [4.23, 7.09, 13.78], [2.5, 7.21, 14.62], [0.0, 5.76, 15.23], [3.26, 8.53, 16.06], [0.96, 7.21, 16.06], [3.26, 5.88, 16.06], [4.99, 8.65, 16.9], [2.5, 7.21, 17.51], [4.23, 7.32, 18.35], [4.03, 4.32, 18.35], [1.73, 5.65, 18.35], [4.99, 5.76, 19.18], [2.5, 4.32, 19.79], [0.77, 7.09, 20.63], [3.46, 5.76, 20.63], [0.77, 4.44, 20.63], [2.5, 7.21, 21.46], [0.0, 5.76, 22.08], [1.73, 5.88, 22.91], [4.03, 7.21, 22.91], [1.73, 8.53, 22.91], [4.99, 8.64, 23.68], [2.5, 7.21, 24.27], [3.22, 5.65, 25.13], [0.94, 4.33, 25.21], [0.81, 7.32, 25.15], [4.94, 5.77, 26.03], [2.44, 4.34, 26.51], [4.13, 4.48, 27.31], [1.61, 5.71, 27.6], [4.32, 7.13, 27.2], [2.67, 7.23, 27.87], [1.64, 2.91, 41.11], [4.14, 4.34, 41.01], [3.93, 2.9, 38.8], [1.37, 4.35, 38.92], [2.12, 2.91, 36.59], [4.62, 4.35, 36.59], [0.35, 2.91, 34.35], [2.85, 4.35, 34.35], [3.57, 2.91, 32.11], [1.11, 4.34, 32.04], [1.77, 2.89, 29.74], [4.15, 4.39, 29.93], [1.64, 5.79, 41.11], [4.14, 7.22, 41.01], [3.93, 5.78, 38.8], [1.37, 7.23, 38.92], [2.12, 5.79, 36.59], [4.62, 7.23, 36.59], [0.35, 5.79, 34.35], [2.85, 7.23, 34.35], [3.54, 5.78, 32.12], [1.13, 7.23, 32.01], [1.53, 5.72, 29.79], [4.09, 7.24, 29.99], [1.64, 0.03, 41.11], [4.14, 1.46, 41.01], [3.93, 0.02, 38.8], [1.37, 1.46, 38.92], [2.12, 0.02, 36.59], [4.62, 1.47, 36.59], [0.35, 0.02, 34.35], [2.85, 1.47, 34.35], [3.55, 0.03, 32.13], [1.11, 1.47, 32.04], [1.56, 0.11, 29.8], [4.14, 1.44, 29.94]], "relaxed_positions_A": [[0.0, 0.0, 6.89], [3.33, 2.76, 7.02], [0.94, 1.5, 7.02], [3.22, 0.06, 7.02], [0.0, 2.88, 7.9], [2.5, 1.44, 8.26], [4.22, 1.54, 9.25], [1.54, 2.88, 9.25], [4.22, 4.22, 9.25], [2.5, 4.32, 10.12], [4.99, 2.88, 10.66], [0.77, 1.33, 11.5], [3.46, 0.0, 11.5], [3.26, 3.0, 11.5], [2.5, 1.44, 12.33], [0.0, 0.0, 12.94], [1.73, 0.11, 13.78], [4.03, 1.44, 13.78], [1.73, 2.77, 13.78], [4.99, 2.88, 14.62], [2.5, 1.44, 15.23], [0.77, 4.21, 16.06], [3.46, 2.88, 16.06], [0.77, 1.55, 16.06], [2.5, 4.32, 16.9], [0.0, 2.88, 17.51], [1.73, 3.0, 18.35], [1.53, 0.0, 18.35], [4.23, 1.33, 18.35], [2.5, 1.44, 19.18], [0.0, 0.0, 19.79], [3.26, 2.77, 20.63], [0.96, 1.44, 20.63], [3.26, 0.11, 20.63], [4.99, 2.88, 21.46], [2.5, 1.44, 22.08], [4.23, 1.55, 22.91], [1.53, 2.88, 22.91], [4.23, 4.21, 22.91], [2.5, 4.32, 23.74], [4.99, 2.89, 24.35], [0.78, 1.37, 25.25], [3.42, -0.0, 25.23], [3.27, 2.98, 25.23], [2.5, 1.44, 26.18], [-0.0, -0.0, 26.54], [1.6, 0.16, 27.65], [3.98, 1.31, 27.54], [1.8, 2.84, 27.62], [4.91, 2.88, 27.79], [2.5, 4.32, 6.89], [0.83, 7.08, 7.02], [3.44, 5.82, 7.02], [0.73, 4.39, 7.02], [2.5, 7.21, 7.9], [4.99, 5.76, 8.26], [1.72, 5.87, 9.25], [4.04, 7.2, 9.25], [1.73, 8.54, 9.25], [4.99, 8.65, 10.12], [2.5, 7.21, 10.66], [3.26, 5.65, 11.5], [0.96, 4.32, 11.5], [0.77, 7.32, 11.5], [4.99, 5.76, 12.33], [2.5, 4.32, 12.94], [4.23, 4.44, 13.78], [1.53, 5.76, 13.78], [4.23, 7.09, 13.78], [2.5, 7.21, 14.62], [0.0, 5.76, 15.23], [3.26, 8.53, 16.06], [0.96, 7.21, 16.06], [3.26, 5.88, 16.06], [4.99, 8.65, 16.9], [2.5, 7.21, 17.51], [4.23, 7.32, 18.35], [4.03, 4.32, 18.35], [1.73, 5.65, 18.35], [4.99, 5.76, 19.18], [2.5, 4.32, 19.79], [0.77, 7.09, 20.63], [3.46, 5.76, 20.63], [0.77, 4.44, 20.63], [2.5, 7.21, 21.46], [0.0, 5.76, 22.08], [1.73, 5.88, 22.91], [4.03, 7.21, 22.91], [1.73, 8.53, 22.91], [4.99, 8.65, 23.74], [2.49, 7.21, 24.34], [3.27, 5.69, 25.23], [0.93, 4.32, 25.25], [0.79, 7.3, 25.23], [4.98, 5.78, 26.19], [2.48, 4.34, 26.54], [4.11, 4.51, 27.53], [1.54, 5.66, 27.64], [4.36, 7.15, 27.53], [2.58, 7.22, 27.84], [1.56, 2.9, 41.01], [4.06, 4.33, 40.9], [3.85, 2.89, 38.7], [1.3, 4.33, 38.82], [2.05, 2.89, 36.49], [4.54, 4.34, 36.49], [0.28, 2.89, 34.25], [2.78, 4.34, 34.25], [3.54, 2.9, 31.97], [1.06, 4.33, 31.98], [1.69, 2.89, 29.68], [4.23, 4.38, 29.78], [1.56, 5.78, 41.01], [4.06, 7.21, 40.9], [3.85, 5.77, 38.7], [1.3, 7.22, 38.82], [2.05, 5.78, 36.49], [4.54, 7.22, 36.49], [0.28, 5.78, 34.25], [2.78, 7.22, 34.25], [3.54, 5.78, 32.0], [1.1, 7.22, 31.96], [1.58, 5.73, 29.71], [4.23, 7.21, 29.84], [1.56, 0.01, 41.01], [4.06, 1.45, 40.9], [3.85, 0.01, 38.7], [1.3, 1.45, 38.82], [2.05, 0.01, 36.49], [4.54, 1.45, 36.49], [0.28, 0.01, 34.25], [2.78, 1.45, 34.25], [3.54, 0.0, 32.0], [1.06, 1.46, 31.98], [1.59, 0.07, 29.72], [4.2, 1.41, 29.79]], "largest_force_eV_per_A": 0.063}, "notes_on_the_results": {"warnings": ["The slab of Fe₂O₃ carries a field, by which its levels are put 0.29 eV lower at the interface than in its middle. The values are less sure for that."]}, "run_times": ["structure search with the learned potential PET-MAD and D3 (136 atoms): 247 s on 16 vCPUs (AMD EPYC).", "r²SCAN+rVV10 potentials and edges of a bulk crystal in our DFT code (10 atoms): 8 s on 16 vCPUs (AMD EPYC).", "HSE06 band edges of a bulk crystal in our DFT code (10 atoms): 16 s on 16 vCPUs (AMD EPYC).", "r²SCAN+rVV10 relaxation of a slab in our DFT code, 3 runs (36 to 136 atoms): 37 to 3,169 s each on 16 vCPUs (Intel Xeon).", "r²SCAN+rVV10 single point of a slab in our DFT code (136 atoms): 665 s on 60 vCPUs (Intel Xeon).", "r²SCAN+rVV10 single point of a slab in our DFT code, 2 runs (36 to 100 atoms): 35 to 236 s each on 16 vCPUs (Intel Xeon)."]}